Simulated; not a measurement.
{"subject": "Segregation of Ge to the (20-21)[1-210] symmetric tilt boundary of Ru (hcp)", "series": ["Guests at the (20-21)[1-210] symmetric tilt boundary of Ru (hcp), in which the guest changes", "Ge at the grain boundaries of Ru (hcp), in which the boundary changes", "Ge at the (20-21)[1-210] symmetric tilt boundary of hcp metals, in which the host changes"], "method": "Plane-wave PAW r²SCAN, at a cutoff of 450 eV, with no spin–orbit coupling, zero-point energy or entropy. The periodic cell has 132 sites and one guest for every 0.72 nm² of the boundary, 8.1 Å from its images. Its size is fixed, and its second boundary, whose atoms are held, is 12.5 Å away. The learned potential PET-MAD proposed forms at the boundary from 23 starts. r²SCAN relaxed 6 of those forms, mostly the likeliest to be lowest. The perfect crystal, in a cell of 96 sites, was searched likewise. The starts had the guest both on sites and in holes, and an atom that it replaces goes to the perfect crystal. A guest beside a vacancy wasn't tried, and a large one may lie lower there. Relaxations ran to 0.015 eV/Å, looser than the program's default, on 5 k-points with a Gaussian smearing of 0.25 eV. Each energy is a single point on 33 k-points, at a smearing of 0.15 eV, with a search for lower electronic states, extrapolated to no smearing. In those the program solves a few k-points and interpolates to the rest, which isn't its default, and the search's trials take a coarser mesh. The other cells' meshes are about as dense. The other methods are such single points on r²SCAN's lowest structures, scaled to their own volume of Ru: PBEsol (360 eV, lengths × 0.9954) and RPBE (360 eV, lengths × 1.0116). Neighbours are an element's atoms up to 1.25 times as far as its nearest. A segregation energy is a form's energy less that of the guest's lowest form in the perfect crystal, so a negative one means that the boundary binds it. Whether the guest would dissolve or precipitate isn't tested.", "known_errors": "In our tests on 14 cases in metals, twice the area moved the lowest segregation energy by 0.04 eV on average (6% of the mean size, and at most 0.20 eV), and the change in the work of separation by 0.05 eV on average (5% of the mean size, and at most 0.39 eV). Harder searches on other potentials found a form over 0.05 eV lower, in the bulk or at the boundary, in none of 40 random cases, and on the faces in 1 of 40.", "lab_check": "This sort missed its lab check, of segregation energies in metals. Differences between guests' enthalpies in one metal were off by 0.43 eV, or 139% of their measured size. The median of three of our higher-energy boundaries stood for a polycrystal. Ours is the lowest site's energy at 0 K, while a measurement is made hot, and averages over many sites.", "clean_boundary": {"method": "r²SCAN", "crystal": "hcp", "disorientation_deg": 30.73, "energy_J_m2": 1.03, "excess_volume_A": 0.12, "work_of_separation_J_m2": 5.5, "roomiest_hole_radius_A": 2.03, "roomiest_hole_radius_in_the_bulk_A": 1.89, "repeat_in_coincidence_cells": 1, "found_by": "A search of 1,447 trials on interatomic potentials, ranked by the learned PET-MAD, varied the grains' slide, the boundary's number of atoms and its repeat, at the crystal's composition. r²SCAN relaxed the lowest candidates, and this is the lowest of those that ended soundly, or the simplest that ties with it."}, "in_the_perfect_crystal": [{"form": "in place of Ru", "r²SCAN": {"site_without_the_guest": {"neighbours": "12 Ru at a mean 2.67 Å", "Voronoi_volume_A3": 13.5}, "guest_to_neighbours_A": {"Ru": [2.66, 2.66, 2.66, 2.66, 2.66, 2.66, 2.73, 2.73, 2.73, 2.73, 2.73, 2.73]}, "guest_Voronoi_volume_A3": 13.9, "largest_move_of_the_host_A": 0.03, "guest_Bader_charge_e": 0.19}}], "at_the_boundary": [{"form": "in place of Ru, 1.2 Å from the plane", "such_places_per_nm2": 8.37, "r²SCAN": {"site_without_the_guest": {"neighbours": "10 Ru at a mean 2.62 Å", "Voronoi_volume_A3": 13.9}, "guest_to_neighbours_A": {"Ru": [2.44, 2.56, 2.56, 2.58, 2.59, 2.63, 2.64, 2.76, 2.76, 2.77]}, "guest_Voronoi_volume_A3": 14.0, "largest_move_of_the_host_A": 0.05, "guest_Bader_charge_e": 0.15, "segregation_energy_eV": -0.63}}, {"form": "in place of Ru, on the plane (the roomiest site)", "such_places_per_nm2": 4.18, "r²SCAN": {"site_without_the_guest": {"neighbours": "12 Ru at a mean 2.73 Å", "Voronoi_volume_A3": 14.7}, "guest_to_neighbours_A": {"Ru": [2.68, 2.68, 2.71, 2.72, 2.72, 2.72, 2.79, 2.79, 2.82, 2.82, 2.82, 2.82]}, "guest_Voronoi_volume_A3": 15.0, "largest_move_of_the_host_A": 0.04, "guest_Bader_charge_e": 0.15, "segregation_energy_eV": -0.59}}, {"form": "in place of Ru, 1.3 Å from the plane", "such_places_per_nm2": 8.37, "r²SCAN": {"site_without_the_guest": {"neighbours": "11 Ru at a mean 2.65 Å", "Voronoi_volume_A3": 13.9}, "guest_to_neighbours_A": {"Ru": [2.66, 2.66, 2.66, 2.66, 2.67, 2.67, 2.67, 2.7, 2.7, 2.72, 2.73]}, "guest_Voronoi_volume_A3": 14.3, "largest_move_of_the_host_A": 0.05, "guest_Bader_charge_e": 0.14, "segregation_energy_eV": -0.48}}, {"form": "in place of Ru, 2.2 Å from the plane", "such_places_per_nm2": 8.37, "r²SCAN": {"site_without_the_guest": {"neighbours": "12 Ru at a mean 2.67 Å", "Voronoi_volume_A3": 13.5}, "guest_to_neighbours_A": {"Ru": [2.62, 2.62, 2.67, 2.67, 2.68, 2.68, 2.68, 2.7, 2.7, 2.76, 2.76, 2.82]}, "guest_Voronoi_volume_A3": 13.8, "largest_move_of_the_host_A": 0.07, "guest_Bader_charge_e": 0.17, "segregation_energy_eV": -0.26}}, {"form": "in place of Ru, 3.4 Å from the plane (the tightest site)", "such_places_per_nm2": 8.37, "r²SCAN": {"site_without_the_guest": {"neighbours": "12 Ru at a mean 2.66 Å", "Voronoi_volume_A3": 13.3}, "guest_to_neighbours_A": {"Ru": [2.61, 2.61, 2.64, 2.64, 2.67, 2.67, 2.67, 2.7, 2.71, 2.75, 2.75, 2.76]}, "guest_Voronoi_volume_A3": 13.6, "largest_move_of_the_host_A": 0.05, "guest_Bader_charge_e": 0.18, "segregation_energy_eV": -0.16}}, {"form": "in place of Ru, 2.4 Å from the plane", "such_places_per_nm2": 8.37, "r²SCAN": {"site_without_the_guest": {"neighbours": "12 Ru at a mean 2.69 Å", "Voronoi_volume_A3": 13.7}, "guest_to_neighbours_A": {"Ru": [2.61, 2.61, 2.61, 2.61, 2.7, 2.75, 2.75, 2.77, 2.79, 2.79, 2.81, 2.81]}, "guest_Voronoi_volume_A3": 14.1, "largest_move_of_the_host_A": 0.07, "guest_Bader_charge_e": 0.16, "segregation_energy_eV": -0.07}}], "lowest_form": {"segregation_energy_eV": {"r²SCAN": -0.63, "PBEsol": -0.66, "RPBE": -0.59}, "agreement": "The methods agree on the sign. In r²SCAN, PBEsol and RPBE the boundary binds the guest. They span 0.07 eV, or 11% of the largest."}, "cohesion": {"method": "The cell is parted at the weakest cut that was found for the clean boundary (others may be as weak) by 13 Å of vacuum, with a dipole correction, and relaxed. The change in the work of separation is the guest's energy on the faces less that in its lowest form at the boundary (Rice and Wang's measure), so a positive one strengthens it and a negative one embrittles it. This is ideal brittle parting, with no plasticity, and it matters only as far as the guest gathers there. r²SCAN relaxed 3 of the potential's forms on the faces.", "lab_check": "This sort passed its lab check, of the sign of a guest's effect on cohesion in metals. Most of those measurements are loose, and the size of the change is unchecked.", "doubts": ["Some of these results are doubtful; see the notes after them."], "with_the_guest_in_its_lowest_form_on_or_just_under_either_face": {"form": "in place of Ru, in the outermost plane of a face", "r²SCAN": {"site_without_the_guest": {"neighbours": "8 Ru at a mean 2.63 Å"}, "guest_to_neighbours_A": {"Ru": [2.61, 2.61, 2.63, 2.64, 2.7, 2.7, 2.76, 2.77]}, "largest_move_of_the_host_A": 0.07, "guest_Bader_charge_e": 0.02, "change_in_work_function_eV": -0.06, "segregation_energy_eV": -2.07}, "change_in_work_of_separation_eV_per_guest": {"r²SCAN": -1.43, "PBEsol": -1.42, "RPBE": -1.3}, "at_this_coverage": {"r²SCAN": {"J_m2": -0.32, "percent_of_the_clean_work": -5.8}}, "agreement": "The methods agree on the sign. In r²SCAN, PBEsol and RPBE it lowers the work of separation of the boundary. They span 0.13 eV, or 9% of the largest."}, "with_the_guest_left_where_that_cut_finds_it": "the same form", "notes_on_the_results": {"doubts": ["In r²SCAN, on the faces, the cell without the guest is magnetic, which may be an artefact."]}}, "structure": {"about": "The lowest form at the boundary, relaxed in r²SCAN, in Å, from the guest outwards. The boundary is normal to z.", "cell": [[8.112, 0.0, 0.0], [-4.056, 8.84, 0.0], [0.0, 0.0, 25.071]], "atoms": "Ge 0.00 0.00 0.00; Ru 0.00 -0.02 2.44; Ru -1.37 1.89 -1.06; Ru 1.37 1.89 -1.07; Ru -1.36 -0.61 -2.11; Ru 1.36 -0.61 -2.11; Ru 1.35 -2.26 -0.02; Ru -1.35 -2.26 -0.02; Ru -2.76 0.00 0.13; Ru 2.76 0.00 0.13; Ru 0.00 2.44 1.31; Ru 0.00 1.25 -3.36; Ru 0.00 -2.88 -2.22; Ru -2.72 -0.01 2.48; Ru 2.72 -0.01 2.48; Ru -1.35 -2.26 2.64; Ru 1.36 -2.26 2.64; Ru -2.71 2.47 1.30; Ru 2.71 2.47 1.30; Ru 0.00 4.10 -0.89; Ru 0.00 -4.11 1.30; Ru -1.35 1.86 3.66; Ru 1.35 1.86 3.66; Ru 0.00 -1.24 -4.32; Ru -2.70 1.25 -3.37; Ru 2.70 1.26 -3.37; Ru -2.71 -2.88 -2.22; Ru 2.71 -2.88 -2.22; Ru -4.06 1.89 -1.08; Ru 4.06 -0.60 -2.09; Ru 4.06 -2.25 -0.02; Ru -1.35 -0.60 4.67; Ru 1.36 -0.61 4.67; Ru -1.35 3.50 -3.18; Ru 1.35 3.50 -3.18; Ru -2.70 4.11 -0.91; Ru 2.70 -4.11 1.31; Ru -2.70 -1.24 -4.31; Ru 2.71 -1.24 -4.31; Ru 4.06 -2.26 2.64; Ru 0.00 4.10 3.50; Ru 0.00 -2.89 4.82; Ru -4.05 1.85 3.67; Ru -1.35 0.62 -5.62; Ru 1.35 0.62 -5.62; Ru -1.35 -3.50 -4.51; Ru 1.35 -3.50 -4.51; Ru -2.70 4.09 3.51; Ru 0.00 1.24 5.95; Ru 0.00 2.88 -5.43; Ru 4.06 -0.61 4.69; Ru -4.05 3.50 -3.19; Ru -2.70 -2.89 4.82; Ru 2.71 -2.89 4.82; Ru -2.70 1.24 5.96; Ru 2.70 1.24 5.96; Ru -2.70 2.88 -5.43; Ru 2.71 2.88 -5.43; Ru -5.40 4.11 -0.91; Ru -1.35 3.49 5.78; Ru 1.35 3.49 5.78; Ru 5.41 -4.11 1.31; Ru -4.06 0.62 -5.62; Ru -1.35 -1.87 -6.58; Ru 1.36 -1.87 -6.58; Ru 4.06 -3.50 -4.50; Ru 0.00 -1.25 6.91; Ru -2.70 -1.25 6.92; Ru 2.71 -1.25 6.92; Ru -5.41 4.09 3.51; Ru 0.00 -0.02 -7.85; Ru -4.05 3.49 5.78; Ru 0.00 -4.12 -6.75; Ru 4.06 -1.86 -6.57; Ru -1.35 -3.51 7.10; Ru 1.35 -3.51 7.10; Ru -1.35 2.26 -7.72; Ru 1.35 2.26 -7.72; Ru -2.70 -0.02 -7.85; Ru 2.71 -0.02 -7.85; Ru -1.35 0.62 8.22; Ru 1.35 0.62 8.22; Ru 2.71 -4.12 -6.75; Ru 0.00 2.87 8.03; Ru 4.06 -3.51 7.10; Ru -2.70 2.88 8.03; Ru 2.71 2.88 8.03; Ru -4.05 2.26 -7.72; Ru -4.06 0.62 8.21; Ru 0.00 -2.48 -8.87; Ru -1.35 -1.87 9.17; Ru 1.36 -1.87 9.17; Ru 5.41 -4.12 -6.75; Ru -2.70 -2.48 -8.87; Ru 2.71 -2.48 -8.87; Ru 0.00 4.11 -9.03; Ru 0.00 1.62 -9.91; Ru -1.35 -0.62 -10.06; Ru 1.36 -0.62 -10.06; Ru 4.06 -1.87 9.17; Ru 0.00 -4.12 9.35; Ru -2.70 4.11 -9.03; Ru -2.70 1.62 -9.91; Ru 2.71 1.62 -9.91; Ru 0.00 -0.02 10.44; Ru 2.71 -4.12 9.35; Ru 1.35 2.26 10.31; Ru -1.35 2.26 10.32; Ru -2.70 -0.02 10.44; Ru 2.71 -0.02 10.44; Ru 4.06 -0.62 -10.06; Ru -5.41 4.11 -9.03; Ru -4.05 2.26 10.31; Ru 5.41 -4.12 9.35; Ru -1.35 -3.08 -11.24; Ru 1.36 -3.08 -11.24; Ru 0.00 -2.48 11.47; Ru -1.35 3.49 -11.24; Ru 1.36 3.49 -11.24; Ru -2.70 -2.48 11.47; Ru 2.71 -2.48 11.46; Ru 0.00 4.11 11.63; Ru 4.06 -3.08 -11.24; Ru -4.05 3.49 -11.24; Ru -1.35 -0.62 -12.41; Ru 1.36 -0.62 -12.41; Ru 0.00 1.62 12.50; Ru -2.70 4.11 11.63; Ru -2.70 1.62 12.50; Ru 2.71 1.62 12.50; Ru 4.06 -0.62 -12.41; Ru -5.41 4.11 11.63"}, "run_times": ["relaxations with the learned potential PET-MAD, which propose the guest's sites, 3 runs (96 to 132 atoms): 72 to 228 s each on 16 vCPUs (AMD EPYC, Intel Xeon).", "r²SCAN relaxation, 11 runs (96 to 132 atoms): 79 to 770 s each on 8 vCPUs (AMD EPYC, AMD EPYC 9755, Intel Xeon).", "r²SCAN single point, with a search for lower electronic states, in the DFT code, 2 runs (96 atoms): 659 to 893 s each on 8 vCPUs (AMD EPYC).", "PBEsol stresses of the perfect crystal, for its lattice, in the DFT code (2 atoms): 13 s on 16 vCPUs (AMD EPYC).", "PBEsol single point, with a search for lower electronic states, in the DFT code, 2 runs (96 atoms): 295 to 774 s each on 8 vCPUs (AMD EPYC, Intel Xeon).", "RPBE stresses of the perfect crystal, for its lattice, in the DFT code (2 atoms): 13 s on 16 vCPUs (AMD EPYC).", "RPBE single point, with a search for lower electronic states, in the DFT code, 2 runs (96 atoms): 255 to 1,174 s each on 8 vCPUs (AMD EPYC, Intel Xeon).", "r²SCAN single point, with a search for lower electronic states, in the DFT code, 7 runs (132 atoms): 806 to 1,171 s each on 16 vCPUs (AMD EPYC, AMD EPYC 9755, Intel Xeon 6975P-C).", "PBEsol single point, with a search for lower electronic states, in the DFT code, 2 runs (132 atoms): 26 to 44 s each on one H100.", "PBEsol single point, with a search for lower electronic states, in the DFT code, 2 runs (132 atoms): 21 to 32 s each on one H200.", "RPBE single point, with a search for lower electronic states, in the DFT code, 2 runs (132 atoms): 25 to 36 s each on one H100.", "RPBE single point, with a search for lower electronic states, in the DFT code, 2 runs (132 atoms): 25 to 38 s each on one H200.", "r²SCAN relaxation, 5 runs (132 to 133 atoms): 428 to 639 s each on 16 vCPUs (AMD EPYC, AMD EPYC 9755, Intel Xeon).", "r²SCAN single point, with a search for lower electronic states, in the DFT code, in which at least one calculation stopped for want of memory (132 atoms): 4,248 s on 16 vCPUs (AMD EPYC).", "r²SCAN single point, with a search for lower electronic states, in the DFT code (132 atoms): 178 s on one H200.", "r²SCAN single point, with a search for lower electronic states, in the DFT code, 2 runs (132 to 133 atoms): 154 to 173 s each on one H100."]}